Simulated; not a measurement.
{"title": "Diffusion of Li through Ti₂AlC, as an interstitial", "series": ["Guests in Ti₂AlC, between the sites", "Li in conducting carbides, between the sites"], "method": "Plane-wave PAW DFT in our DFT code, in a neutral periodic cell of the ideal crystal, of fixed size, at 0 K, with no zero-point energy or spin–orbit coupling. The learned potential PET-OMat-S 1.0 proposed starting structures, and gives none of the values. r²SCAN relaxed them with quicker settings: a 2×2×2 k-mesh, a smearing of 0.2 eV, coarser grids, larger cores for a host's late metals, and plane waves that fade out around 390 eV. r²SCAN's energies are single points at those structures, on a 6×6×5 mesh (interpolated from a coarser one) with that cutoff at 390 eV and a search for lower electronic and magnetic states, and are extrapolated from a smearing of 0.1 eV to none. PBEsol, RPBE and optB86b-vdW gave single points on the coarse mesh, with spin only where r²SCAN has moments and with those structures stretched to each one's own lattice, and take r²SCAN's correction for the mesh.", "search": "The potential found 9 forms and tried 33 paths between them. r²SCAN then made 11 relaxations, screened the saddles that could matter by single points, and made 5 climbing-image elastic bands, from bent starts. No saddle's vibrations were calculated. The search lets the guest push out a host atom that stays near, but adds no other defect to the ideal crystal. This is diffusion through the perfect lattice, while in a real film grain boundaries are often much faster.", "definitions": "The migration barrier is the highest saddle of the lowest path found on which the guest can travel without end, over the defect's lowest form. The highest saddle over the guest's own element is the solution energy plus the barrier. The guest comes from body-centred cubic Li. The host's formation energy takes its carbon from diamond. A relaxation volume is by how much the defect would swell the crystal at a fixed shape (which the bulk modulus also assumes), and directions are on the conventional cell's three axes.", "known_errors": "Interstitials' barriers in compounds haven't been checked against measurements. In tests, a final mesh 1.6 times as dense moved 9 barriers by 0.01 eV on average (0.4% of their size, and 0.03 eV at most), and 21 vacancies' formation energies by 0.03 eV on average (1.4% of their size, and 0.13 eV at most). Cells of twice the size moved 14 barriers by 0.09 eV on average (3.0% of their size, and 0.39 eV at most), and 12 vacancies' formation energies by 0.07 eV on average (2.3% of their size, and 0.29 eV at most). VASP in our DFT code's place moved 7 barriers by 0.01 eV on average (0.3% of their size, and 0.02 eV at most), and 4 vacancies' formation energies by 0.01 eV on average (0.3% of their size, and 0.02 eV at most). The search can miss a lower path or form. Of 53 routes that a test searched again, twice as hard and with other potentials, 4 ended with a saddle or a resting form over 0.1 eV lower, and 2 with one that much higher, by up to 23% of the barrier. ", "host": {"name": "Ti₂AlC", "structure": "layered MAX phase", "space_group": "P6_3/mmc (194)", "r²SCAN lattice constants, Å": [3.055, 3.055, 13.717], "r²SCAN bulk modulus, GPa": 147, "supercell": "128 sites, at least 12.22 Å from their images", "formation energy, eV per atom": {"r²SCAN": -0.83, "PBEsol": -0.77, "RPBE": -0.74, "optB86b-vdW": -0.77}, "r²SCAN mean Bader charges, e": {"Ti": 1.45, "Al": -0.82, "C": -2.07}}, "values": {"migration barrier, eV": {"r²SCAN": 0.46, "PBEsol": 0.48, "RPBE": 0.44, "optB86b-vdW": 0.47}, "solution energy, eV": {"r²SCAN": 1.12, "PBEsol": 1.11, "RPBE": 1.11, "optB86b-vdW": 1.09}, "highest saddle over the guest's own element, eV": {"r²SCAN": 1.58, "PBEsol": 1.59, "RPBE": 1.55, "optB86b-vdW": 1.56}, "directions": "That barrier is for travel within the (0 0 1) plane or any equivalent.", "migration barrier in all three dimensions (an upper bound), eV": {"r²SCAN": 4.42, "PBEsol": 4.49, "RPBE": 4.35, "optB86b-vdW": 4.36}, "agreement": "r²SCAN, PBEsol, RPBE and optB86b-vdW put the migration barrier from 0.44 to 0.48 eV, a spread of 9% of r²SCAN's value."}, "rates": {"about": "Each is log₁₀ of a rate in s⁻¹, as ν exp(−E/kT) with that functional's energy. ν is 5.7 THz, the frequency in a sine-shaped well of the limiting hop's r²SCAN height, length and mass. That leaves out the entropy and the number of equivalent hops, which can add two or more decades, and an error of 0.1 eV is 0.75 decades at 400 °C.", "one interstitial's passages over the highest saddle": {"100 °C": {"r²SCAN": 6.6, "PBEsol": 6.3, "RPBE": 6.8, "optB86b-vdW": 6.4}, "400 °C": {"r²SCAN": 9.3, "PBEsol": 9.2, "RPBE": 9.5, "optB86b-vdW": 9.2}, "800 °C": {"r²SCAN": 10.6, "PBEsol": 10.5, "RPBE": 10.7, "optB86b-vdW": 10.6}}}, "the lowest form, in r²SCAN": {"form": "The guest lies off the sites, 1.76 Å from the nearest.", "guest's nearest atoms' distances, Å": {"Al": [2.22, 2.23, 2.23], "Ti": [2.86, 2.86, 2.86, 2.87, 2.87, 2.87]}, "guest's Bader charge, e": 0.77, "guest's Bader volume, Å³": 2.9, "guest's moment, μB": 0.0, "relaxation volume, Å³": 8.8, "atoms around the guest (x y z from it, Å)": "Al 0.00 -2.22 0.00; Al 1.92 1.13 0.00; Al -1.92 1.12 0.00; Ti 0.00 1.77 -2.25; Ti 1.54 -0.89 -2.25; Ti -1.54 -0.89 -2.25; Ti 0.00 1.77 2.25; Ti 1.53 -0.89 2.25; Ti -1.54 -0.89 2.25; C 0.00 0.00 -3.38; C 0.00 0.00 3.39"}, "the highest saddle, in r²SCAN": {"on a hop in which": "the guest moves 3.06 Å", "guest's nearest atoms' distances, Å": {"Al": [2.19, 2.53, 2.53], "Ti": [2.55, 2.55]}, "guest's moment, μB": 0.0, "relaxation volume, Å³": 10.4, "atoms around the guest (x y z from it, Å)": "Al 0.00 2.19 0.00; Al 1.57 -1.98 0.00; Al -1.57 -1.98 0.00; Ti 0.00 -1.02 -2.34; Ti 0.00 -1.02 2.34; Al 3.04 0.76 0.00; Al -3.04 0.76 0.00; Ti 1.54 1.68 2.27; Ti 1.54 1.68 -2.27; Ti -1.54 1.68 2.27; Ti -1.54 1.68 -2.27"}, "path": {"about": "Energies here are r²SCAN's with the quicker settings, over form A, which is the lowest with the final ones. These hops can be repeated without end, and each round advances the guest by 2.65 Å along [2 1 0] on average.", "forms": {"A": {"energy, eV": 0.0, "form": "The guest lies off the sites, 1.76 Å from the nearest."}}, "hops": [{"from": "A", "to": "A", "in which": "the guest moves 3.06 Å", "top, eV": 0.44}]}, "run_times": ["r²SCAN relaxation of the perfect supercell, in our DFT code (128 atoms): 74 s on 16 vCPUs (AMD EPYC).", "r²SCAN single points at the full cutoff, on the fine mesh with a search for lower electronic states, and on the coarse mesh, in our DFT code, 5 runs (128 to 129 atoms): 336 to 1,363 s each on 32 vCPUs (AMD EPYC, Intel Xeon).", "single points in PBEsol, RPBE, optB86b-vdW, in our DFT code, 2 runs (128 to 129 atoms): 175 to 2,126 s each on 8 vCPUs (AMD EPYC, Intel Xeon).", "relaxations of a reference crystal or molecule in each functional, in our DFT code, 10 runs (1 to 8 atoms): 4 to 49 s each on 8 vCPUs (AMD EPYC, Intel Xeon).", "a search for forms and paths with the learned potential PET-OMat-S 1.0, which only proposes structures (129 atoms): 1,011 s on 8 vCPUs (AMD EPYC).", "a stretch of the search for the lowest path, which is many r²SCAN relaxations and elastic bands, in our DFT code, 3 runs (129 atoms): 617 to 2,979 s each on 16 vCPUs (AMD EPYC, Intel Xeon)."]}